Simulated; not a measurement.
{"series": "Paramagnetic pairs with La on a site of Hf in hafnon, HfSiO₄, at the charge 0", "what_changes": "its partner (a small v is a vacancy)", "about": "These values are gathered from the members' own records, and the series may have further members that aren't given here. A pair of members is compared in the methods that have both. The methods disagree on it if two put it in opposite orders, each by more than any stated margin, and it's otherwise too close to tell if one is within that margin. Signs are counted likewise. A percentage is null where the mean size is within the margin. Agreement between methods doesn't show that they're right.", "quantities": [{"quantity": "the principal hyperfine coupling of ¹⁷⁷Hf, for the shell and along the axis where it's largest in HSE06, in MHz", "methods_and_checks": ["These are calculated by DFT in VASP, in HSE06, a dielectric-dependent PBE0, r²SCAN and PBEsol, all at HSE06's static structure, with no spin–orbit coupling. Even in the hybrids, a small isotropic part can be off by tens of per cent or more for that reason, as each record's tests on radicals show. Each cell has one k-point. For the same spin density a coupling goes as 1/S. Against measured couplings, HSE06's median error in size was 7% for nuclei other than transition-metal guests' own, which passed our check, and 39% for those, which missed it: d³ and d⁵ ions were too small, and the d⁷ and d⁸ ions of Co, Ni and Cu too large."], "members": [{"member": "La_Hf, S = 1", "HSE06": -9.5, "DD-PBE0": -9.73, "r²SCAN": -8.49, "PBEsol": -6.62}, {"member": "N_O, S = 1", "HSE06": -17.3, "DD-PBE0": -17.5, "r²SCAN": -19.7, "PBEsol": -15.3}, {"member": "Si_Hf, S = 1/2", "note": "perhaps not the lowest state", "HSE06": -5.26, "DD-PBE0": -5.05, "r²SCAN": -6.47, "PBEsol": -5.95}, {"member": "Ti_Hf, S = 1/2", "HSE06": -17.9, "DD-PBE0": -18.2, "r²SCAN": -16.7, "PBEsol": -13.0}, {"member": "Y_Hf, S = 1", "HSE06": -9.55, "DD-PBE0": -9.79, "r²SCAN": -8.49, "PBEsol": -6.56}, {"member": "v_O, S = 1/2", "note": "never the lowest charge", "HSE06": 29.0, "DD-PBE0": 28.8, "r²SCAN": 29.5, "PBEsol": 32.0}], "agreement": {"margin": 1.0, "all methods": {"on_each_member's_sign": {"agree": 6, "disagree": 0}, "on_each_pair's_order": {"agree": 11, "disagree": 0, "too_close_to_tell": 4}}, "DD-PBE0 against HSE06": {"on_each_member's_sign": {"agree": 6, "disagree": 0}, "on_each_pair's_order": {"agree": 13, "disagree": 0, "too_close_to_tell": 2}, "mean_difference": -0.16, "mean_absolute_difference_as_percent_of_the_mean_size": 1.6, "mean_absolute_difference_in_changes_between_members_as_percent_of_their_mean_size": 1.0}, "r²SCAN against HSE06": {"on_each_member's_sign": {"agree": 6, "disagree": 0}, "on_each_pair's_order": {"agree": 13, "disagree": 0, "too_close_to_tell": 2}, "mean_difference": 0.0267, "mean_absolute_difference_as_percent_of_the_mean_size": 8.3, "mean_absolute_difference_in_changes_between_members_as_percent_of_their_mean_size": 9.4}, "PBEsol against HSE06": {"on_each_member's_sign": {"agree": 6, "disagree": 0}, "on_each_pair's_order": {"agree": 11, "disagree": 0, "too_close_to_tell": 4}, "mean_difference": 2.51, "mean_absolute_difference_as_percent_of_the_mean_size": 18.6, "mean_absolute_difference_in_changes_between_members_as_percent_of_their_mean_size": 11.5}}}, {"quantity": "the principal hyperfine coupling of ¹⁷O, for the shell and along the axis where it's largest in HSE06, in MHz", "methods_and_checks": ["These are calculated by DFT in VASP, in HSE06, a dielectric-dependent PBE0, r²SCAN and PBEsol, all at HSE06's static structure, with no spin–orbit coupling. Even in the hybrids, a small isotropic part can be off by tens of per cent or more for that reason, as each record's tests on radicals show. Each cell has one k-point. For the same spin density a coupling goes as 1/S. Against measured couplings, HSE06's median error in size was 7% for nuclei other than transition-metal guests' own, which passed our check, and 39% for those, which missed it: d³ and d⁵ ions were too small, and the d⁷ and d⁸ ions of Co, Ni and Cu too large."], "members": [{"member": "La_Hf, S = 1", "HSE06": -120.0, "DD-PBE0": -123.0, "r²SCAN": -121.0, "PBEsol": -82.8}, {"member": "N_O, S = 1", "HSE06": -21.9, "DD-PBE0": -21.7, "r²SCAN": -25.3, "PBEsol": -23.5}, {"member": "Si_Hf, S = 1/2", "note": "perhaps not the lowest state", "HSE06": -283.0, "DD-PBE0": -290.0, "r²SCAN": -288.0, "PBEsol": -195.0}, {"member": "Ti_Hf, S = 1/2", "HSE06": -253.0, "DD-PBE0": -257.0, "r²SCAN": -261.0, "PBEsol": -186.0}, {"member": "Y_Hf, S = 1", "HSE06": -120.0, "DD-PBE0": -122.0, "r²SCAN": -120.0, "PBEsol": -82.8}, {"member": "v_O, S = 1/2", "note": "never the lowest charge", "HSE06": -86.1, "DD-PBE0": -86.8, "r²SCAN": -90.4, "PBEsol": -79.9}], "agreement": {"margin": 1.0, "all methods": {"on_each_member's_sign": {"agree": 6, "disagree": 0}, "on_each_pair's_order": {"agree": 14, "disagree": 0, "too_close_to_tell": 1}}, "DD-PBE0 against HSE06": {"on_each_member's_sign": {"agree": 6, "disagree": 0}, "on_each_pair's_order": {"agree": 14, "disagree": 0, "too_close_to_tell": 1}, "mean_difference": -2.75, "mean_absolute_difference_as_percent_of_the_mean_size": 1.9, "mean_absolute_difference_in_changes_between_members_as_percent_of_their_mean_size": 2.6}, "r²SCAN against HSE06": {"on_each_member's_sign": {"agree": 6, "disagree": 0}, "on_each_pair's_order": {"agree": 14, "disagree": 0, "too_close_to_tell": 1}, "mean_difference": -3.62, "mean_absolute_difference_as_percent_of_the_mean_size": 2.5, "mean_absolute_difference_in_changes_between_members_as_percent_of_their_mean_size": 2.9}, "PBEsol against HSE06": {"on_each_member's_sign": {"agree": 6, "disagree": 0}, "on_each_pair's_order": {"agree": 14, "disagree": 0, "too_close_to_tell": 1}, "mean_difference": 39.0, "mean_absolute_difference_as_percent_of_the_mean_size": 26.8, "mean_absolute_difference_in_changes_between_members_as_percent_of_their_mean_size": 34.9}}}, {"quantity": "the principal hyperfine coupling of ²⁹Si, for the shell and along the axis where it's largest in HSE06, in MHz", "methods_and_checks": ["These are calculated by DFT in VASP, in HSE06, a dielectric-dependent PBE0, r²SCAN and PBEsol, all at HSE06's static structure, with no spin–orbit coupling. Even in the hybrids, a small isotropic part can be off by tens of per cent or more for that reason, as each record's tests on radicals show. Each cell has one k-point. For the same spin density a coupling goes as 1/S. Against measured couplings, HSE06's median error in size was 7% for nuclei other than transition-metal guests' own, which passed our check, and 39% for those, which missed it: d³ and d⁵ ions were too small, and the d⁷ and d⁸ ions of Co, Ni and Cu too large."], "members": [{"member": "La_Hf, S = 1", "HSE06": 13.3, "DD-PBE0": 13.5, "r²SCAN": 12.7, "PBEsol": 9.77}, {"member": "N_O, S = 1", "HSE06": 24.8, "DD-PBE0": 25.0, "r²SCAN": 26.9, "PBEsol": 23.2}, {"member": "Si_Hf, S = 1/2", "note": "perhaps not the lowest state", "HSE06": 27.4, "DD-PBE0": 27.9, "r²SCAN": 26.4, "PBEsol": 20.4}, {"member": "Ti_Hf, S = 1/2", "HSE06": 27.3, "DD-PBE0": 27.8, "r²SCAN": 26.5, "PBEsol": 20.8}, {"member": "Y_Hf, S = 1", "HSE06": 15.4, "DD-PBE0": 15.9, "r²SCAN": 12.6, "PBEsol": 10.1}, {"member": "v_O, S = 1/2", "note": "never the lowest charge", "HSE06": -631.0, "DD-PBE0": -633.0, "r²SCAN": -653.0, "PBEsol": -594.0}], "agreement": {"margin": 1.0, "all methods": {"on_each_member's_sign": {"agree": 6, "disagree": 0}, "on_each_pair's_order": {"agree": 11, "disagree": 2, "too_close_to_tell": 2}}, "DD-PBE0 against HSE06": {"on_each_member's_sign": {"agree": 6, "disagree": 0}, "on_each_pair's_order": {"agree": 14, "disagree": 0, "too_close_to_tell": 1}, "mean_difference": -0.0167, "mean_absolute_difference_as_percent_of_the_mean_size": 0.5, "mean_absolute_difference_in_changes_between_members_as_percent_of_their_mean_size": 0.4}, "r²SCAN against HSE06": {"on_each_member's_sign": {"agree": 6, "disagree": 0}, "on_each_pair's_order": {"agree": 11, "disagree": 0, "too_close_to_tell": 4}, "mean_difference": -4.18, "mean_absolute_difference_as_percent_of_the_mean_size": 4.0, "mean_absolute_difference_in_changes_between_members_as_percent_of_their_mean_size": 3.8}, "PBEsol against HSE06": {"on_each_member's_sign": {"agree": 6, "disagree": 0}, "on_each_pair's_order": {"agree": 11, "disagree": 2, "too_close_to_tell": 2}, "mean_difference": 2.18, "mean_absolute_difference_as_percent_of_the_mean_size": 8.2, "mean_absolute_difference_in_changes_between_members_as_percent_of_their_mean_size": 7.1}}}]}